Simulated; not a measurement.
{"material": "C2/m NbSb₂(20-1) on C2/c Ta₂O₅(100)", "family": "metals on semiconductors and insulators", "design": {"substrate": "Ta2O5", "film": "NbSb2", "fit": 1}, "method": "One abrupt interface between two stoichiometric slabs in vacuum, at 0 K, with the film strained to the substrate. Indices are on the axes of each space group's standard setting. Each crystal was relaxed beforehand in r²SCAN+rVV10 in VASP. The learned potential PET-MAD ranked its faces and endings, and with D3 chose the arrangement, and but for magnetic metals and some other magnets set the film's thinning and inner displacements and each slab's far face, which DFT holds as they are. r²SCAN+rVV10 in our DFT code (PAW, 480 eV, dipole correction) relaxed up to 6 Å on each side of the interface, and the same atoms of each slab alone, for up to three pairs of endings. The values are those of the pair with the highest work of separation less the cost of its two cuts, which is the potential's less what the bare slabs gain in DFT. Band edges are those of the unstrained bulk crystals in HSE06, plus any spin–orbit shift from r²SCAN in VASP, lined up by the atoms' potentials in each slab's middle, and followed to the interface along any field there.", "check_against_measurements": {"summary": "The barriers were compared with published measurements on 249 pairs, whatever face was measured and with a pair's two barriers related by its measured gap, and were 0.45 eV off for electrons and 0.53 for holes (root mean square), with the largest misses on wide gaps. Their differences between two substrates under one metal beat predicting none, though for electrons only narrowly without the gaps of over 5 eV, but those between two metals on one substrate didn't: they were 0.44 eV off against 0.38, though 70% of those measured at 0.2 eV or more had the right sign. The works were compared with those of 62 pairs, mostly from liquid drops on ceramics or glass and then raised by 28% (the median by which the solid metals' calculated surface energies exceed their liquids' measured surface tensions), and were 0.76 J/m² too high on average, most of all on nitrides, SiC and diamond, and their differences were worse than predicting none (1.04 against 0.54 J/m²). The dipole is unchecked. Where two metals' barriers were calculated to differ by 0.65 eV or more, the measured difference was typically a third of that, so a ranking of metals is the calculation's, and may not hold in real contacts. The 25 electron barriers that were calculated at 0.6 eV or less, with 1.5 eV or more for holes, were 0.5 eV too low on average. About a fifth of the library was added after this comparison: most of its magnets, ordered alloys and semimetals, every crystal of over 24 atoms, and those with Pr, Nd or a noble gas. Eleven electron barriers with those metals, seven of them Cr's, were then 0.77 eV off, or 0.43 without Cr on BN, which was 2.2 eV too low. Three more were stopped unfinished.", "properties": {"electron barrier": {"bar": "missed, with an error in a change of substrate of 0.63 eV, against a bar of 0.40 and 1.31 for predicting no change", "least_change_taken_as_resolved": "0.65 eV"}, "hole barrier": {"bar": "missed, with an error in a change of substrate of 0.80 eV, against a bar of 0.40 and 1.71 for predicting no change", "least_change_taken_as_resolved": "0.8 eV"}}, "failed": {"a barrier's change between two metals on one substrate": "an error of 0.44 eV, against a bar of 0.40 and 0.38 for predicting no change", "work of separation": "an error in a change of 1.04 J/m², against a bar of 0.45 and 0.54 for predicting no change"}}, "known_limit": "Against measurements of liquid metals on crystals with a gap, this method's works of separation did worse than predicting no change. They are those of ideal, clean faces, and can be many times the measured ones, above all on diamond, SiC and nitrides. Our DFT code often warns that a k-mesh, which is shifted off Γ, lacks the crystal's symmetry. For 107 bulk crystals with that warning, the HSE06 gaps were within 0.1 eV of VASP's. Its effect on the slabs is untested.", "warnings": ["This is the B form of Ta₂O₅, which is made under pressure, and not the form of usual films.", "Nothing tests how far the two crystals would react in time, or whether this interface could be grown. Other faces, endings or oxygen contents can give very different values."], "caution": "Some of these results are doubtful; see the notes after them.", "substrate": {"formula": "Ta2O5", "space_group": "C2/c", "lattice_lengths_A": [12.798, 4.838, 5.511], "face": "(100)", "cells_in_the_ending": 1, "outer_planes_before_relaxing": "O₂, Ta₂ at 0.8 Å, O₂ at 1.2 Å, O₂ at 2.5 Å", "on_the_relaxed_bare_face": "each element's outermost atom lies at a depth of 0.0 Å for O and 0.8 Å for Ta", "hse06_gap_eV": 4.69, "r2scan_rvv10_gap_without_spin_orbit_coupling_eV": 3.68, "spin_orbit_coupling_included": true, "bare_ionisation_energy_eV": 8.89, "bare_electron_affinity_eV": 4.2}, "film": {"formula": "NbSb2", "space_group": "C2/m", "lattice_lengths_A": [10.262, 3.658, 8.371], "face": "(20-1)", "cells_in_the_ending": 1, "outer_planes_before_relaxing": "Sb, Sb at 0.3 Å, Nb at 1.0 Å, Nb at 2.1 Å", "on_the_relaxed_bare_face": "each element's outermost atom lies at a depth of 0.0 Å for Sb and 1.0 Å for Nb", "note": "The lattice lengths are the unstrained crystal's, and the bare levels the strained film's.", "bare_work_function_eV": 4.85}, "fit": "3 cells of NbSb₂(20-1) on 3 of Ta₂O₅(100), with [1-12] along [011], in 80.0 Å² and 180 atoms; the film is strained by +3.0% and −3.1% in the plane and +0.3% along its normal", "values": {"electron_barrier_eV": 0.94, "hole_barrier_eV": 3.74, "work_of_separation_J_per_m2": 0.51, "shortest_distance_across_A": 2.18, "interface_dipole_eV": -0.29}, "standard_errors": {}, "definitions": {"electron_barrier_eV": "The substrate's conduction edge less the Fermi level.", "hole_barrier_eV": "The Fermi level less the substrate's valence edge.", "work_of_separation_J_per_m2": "The energy to part the interface into two relaxed slabs, with the film still strained.", "shortest_distance_across_A": "The shortest distance between an atom of the substrate and one of the film.", "interface_dipole_eV": "How far joining raises the film's levels against the substrate's, from where a common vacuum level puts them."}, "search": ["the learned potential PET-MAD, with D3's dispersion, relaxed 32 placings, and has a work of separation of 0.58 J/m² for this one", "Ta₂O₅ ends, before relaxing and in one cell of its face, in O₂, Ta₂ at 0.8 Å, O₂ at 1.2 Å, O₂ at 2.5 Å", "NbSb₂ ends, before relaxing and in one cell of its face, in Sb, Sb at 0.3 Å, Nb at 1.0 Å, Nb at 2.1 Å"], "other_endings": [], "bonding": "shortest distance across 2.18 Å (Sb–O, the film's atom first); contacts within 1.17 times their covalent radii and 0.7 Å of both atoms' shortest: Sb–O 1.3 per nm² at 2.18 Å, Nb–O 1.3 per nm² at 2.47 Å, Sb–Ta 6.3 per nm² at 3.06–3.23 Å", "structure": {"cell_A": [[4.838, 5.511, 0.0], [-9.676, 5.511, 0.0], [0.0, 0.0, 46.08]], "symbols": "O O Ta Ta O O O O O O Ta Ta O O O O Ta Ta O O O O O O Ta Ta O O O O Ta Ta O O O O O O Ta Ta O O O O Ta Ta O O O O O O Ta Ta O O O O Ta Ta O O O O O O Ta Ta O O O O Ta Ta O O O O O O Ta Ta O O O O Ta Ta O O O O O O Ta Ta O O O O Ta Ta O O O O O O Ta Ta O O O O Ta Ta O O O O O O Ta Ta O O Sb Sb Nb Nb Sb Sb Sb Sb Nb Nb Sb Sb Sb Sb Nb Nb Sb Sb Sb Sb Nb Nb Sb Sb Sb Sb Nb Nb Sb Sb Sb Sb Nb Nb Sb Sb Sb Sb Nb Nb Sb Sb Sb Sb Nb Nb Sb Sb Sb Sb Nb Nb Sb Sb", "substrate_atoms": 126, "positions_from_the_learned_potential_A": [[-4.7, 10.65, 6.6], [-0.15, 7.9, 6.6], [-3.76, 9.16, 7.41], [-1.08, 6.4, 7.41], [-2.57, 7.63, 7.41], [-7.12, 4.88, 7.41], [-0.5, 6.5, 9.2], [-4.35, 9.25, 9.2], [-2.14, 8.37, 10.54], [-2.7, 5.62, 10.54], [-1.19, 6.85, 10.94], [-3.64, 9.61, 10.94], [-5.19, 5.05, 11.75], [-4.49, 7.8, 11.75], [-2.07, 6.73, 12.85], [-2.77, 9.49, 12.85], [-6.07, 4.94, 13.67], [-3.61, 7.7, 13.67], [-5.11, 3.41, 14.06], [-4.56, 6.17, 14.06], [-2.88, 8.06, 15.4], [-6.8, 5.3, 15.4], [-4.56, 9.95, 16.75], [-0.27, 7.19, 16.75], [-3.61, 8.42, 17.13], [-1.23, 5.66, 17.13], [-2.77, 6.63, 17.95], [-2.07, 9.39, 17.95], [-4.49, 8.31, 19.08], [-0.35, 5.55, 19.06], [-3.64, 6.5, 19.86], [-6.04, 3.74, 19.84], [-7.54, 4.97, 20.27], [-2.15, 7.73, 20.28], [-5.32, 4.16, 21.58], [-4.4, 6.85, 21.65], [-2.29, 5.87, 23.4], [-2.72, 8.62, 23.07], [-5.99, 4.23, 23.33], [-3.75, 7.06, 23.37], [-0.31, 8.12, 23.92], [-9.43, 5.49, 24.28], [0.14, 5.14, 6.6], [-4.99, 7.9, 6.6], [1.07, 3.65, 7.41], [-5.92, 6.4, 7.41], [-7.41, 7.63, 7.41], [2.56, 4.88, 7.41], [-5.33, 6.5, 9.2], [0.49, 3.74, 9.2], [-6.98, 8.37, 10.54], [-7.54, 5.62, 10.54], [-6.03, 6.85, 10.94], [1.2, 4.09, 10.94], [-5.19, 10.56, 11.75], [0.35, 2.29, 11.75], [-6.91, 6.73, 12.85], [2.07, 3.98, 12.85], [3.61, 4.94, 13.67], [1.23, 2.19, 13.67], [-5.11, 8.93, 14.06], [0.27, 0.66, 14.06], [1.96, 2.55, 15.4], [2.88, 5.3, 15.4], [0.27, 4.44, 16.75], [-5.11, 7.19, 16.75], [1.23, 2.91, 17.13], [-6.07, 5.66, 17.13], [-7.6, 6.63, 17.95], [2.77, 3.88, 17.95], [0.35, 2.8, 19.07], [-5.19, 5.56, 19.07], [-8.47, 6.5, 19.86], [-6.04, 9.26, 19.85], [2.15, 4.97, 20.29], [-6.96, 7.74, 20.27], [-5.29, 9.6, 21.64], [0.53, 1.38, 21.63], [-7.05, 5.84, 23.26], [2.35, 3.04, 23.37], [-5.87, 9.78, 23.39], [1.14, 1.54, 23.4], [-4.91, 8.23, 24.51], [0.22, 5.41, 24.03], [-4.7, 5.14, 6.6], [-0.15, 2.39, 6.6], [-3.76, 3.65, 7.41], [-1.08, 0.89, 7.41], [-2.57, 2.12, 7.41], [-2.28, 4.88, 7.41], [-0.5, 0.99, 9.2], [-4.35, 3.74, 9.2], [-2.14, 2.86, 10.54], [2.14, 5.62, 10.54], [-1.19, 1.34, 10.94], [-3.64, 4.09, 10.94], [-0.35, 5.05, 11.75], [0.35, 7.8, 11.75], [-2.07, 1.22, 12.85], [-2.77, 3.98, 12.85], [-1.23, 4.94, 13.67], [-3.61, 2.19, 13.67], [-0.27, 3.41, 14.06], [0.27, 6.17, 14.06], [-2.88, 2.55, 15.4], [-1.96, 5.3, 15.4], [-4.56, 4.44, 16.75], [-0.27, 1.68, 16.75], [-3.61, 2.91, 17.13], [3.61, 5.66, 17.13], [2.07, 6.63, 17.95], [-2.07, 3.88, 17.95], [-4.49, 2.79, 19.07], [4.49, 5.56, 19.08], [1.2, 6.48, 19.83], [-1.21, 3.73, 19.81], [-2.71, 4.98, 20.27], [-2.13, 2.21, 20.26], [-0.5, 4.16, 21.55], [0.51, 6.87, 21.56], [2.69, 5.77, 23.3], [-2.64, 3.08, 23.29], [-1.13, 4.28, 23.29], [1.13, 6.99, 23.34], [-0.21, 2.74, 24.07], [-4.67, 5.4, 24.31], [-2.11, 9.25, 39.48], [-5.09, 7.37, 39.23], [-4.44, 4.58, 38.42], [-4.1, 9.4, 37.3], [-3.45, 6.67, 36.76], [-6.38, 4.79, 36.37], [-0.82, 7.73, 34.39], [-3.76, 5.86, 34.07], [-6.33, 4.96, 33.44], [-2.79, 7.9, 32.27], [-5.36, 7.0, 31.64], [-5.07, 3.29, 31.32], [-2.77, 8.07, 29.31], [-5.68, 6.25, 28.92], [-5.05, 3.47, 28.36], [-4.74, 8.19, 27.04], [-4.07, 5.42, 26.45], [-2.17, 9.15, 26.26], [1.11, 7.41, 39.48], [-1.86, 5.53, 39.23], [-1.21, 2.75, 38.42], [-0.87, 7.57, 37.3], [-0.23, 4.83, 36.76], [-3.16, 2.95, 36.37], [2.41, 5.9, 34.39], [-0.54, 4.02, 34.07], [-3.1, 3.12, 33.44], [0.44, 6.06, 32.27], [-2.13, 5.16, 31.64], [-1.85, 1.45, 31.32], [0.48, 6.24, 29.37], [-2.47, 4.37, 28.99], [-1.79, 1.64, 28.45], [-1.51, 6.45, 27.3], [-0.86, 3.7, 26.62], [1.08, 7.27, 26.4], [4.34, 5.57, 39.48], [1.36, 3.69, 39.23], [-7.66, 6.42, 38.42], [2.35, 5.73, 37.3], [-6.68, 8.5, 36.76], [0.07, 1.11, 36.37], [-4.04, 9.57, 34.39], [-6.99, 7.7, 34.07], [0.12, 1.28, 33.44], [3.66, 4.22, 32.27], [1.09, 3.32, 31.64], [-8.3, 5.12, 31.32], [3.71, 4.32, 29.34], [0.83, 2.47, 28.96], [-8.23, 5.24, 28.4], [1.71, 4.58, 27.33], [-7.37, 7.35, 26.4], [4.26, 5.39, 26.53]], "relaxed_positions_A": [[-4.7, 10.65, 6.6], [-0.15, 7.9, 6.6], [-3.76, 9.16, 7.41], [-1.08, 6.4, 7.41], [-2.57, 7.63, 7.41], [-7.12, 4.88, 7.41], [-0.5, 6.5, 9.2], [-4.35, 9.25, 9.2], [-2.14, 8.37, 10.54], [-2.7, 5.62, 10.54], [-1.19, 6.85, 10.94], [-3.64, 9.61, 10.94], [-5.19, 5.05, 11.75], [-4.49, 7.8, 11.75], [-2.07, 6.73, 12.85], [-2.77, 9.49, 12.85], [-6.07, 4.94, 13.67], [-3.61, 7.7, 13.67], [-5.11, 3.41, 14.06], [-4.56, 6.17, 14.06], [-2.88, 8.06, 15.4], [-6.8, 5.3, 15.4], [-4.56, 9.95, 16.75], [-0.27, 7.19, 16.75], [-3.61, 8.42, 17.13], [-1.23, 5.66, 17.13], [-2.77, 6.63, 17.95], [-2.07, 9.39, 17.95], [-4.49, 8.32, 19.07], [-0.35, 5.56, 19.05], [-3.65, 6.53, 19.88], [-6.03, 3.77, 19.89], [-7.54, 4.98, 20.26], [-2.15, 7.74, 20.27], [-5.33, 4.11, 21.6], [-4.37, 6.81, 21.66], [-2.3, 5.89, 23.58], [-2.77, 8.61, 23.06], [-6.09, 4.23, 23.37], [-3.8, 7.03, 23.43], [-0.34, 8.14, 23.91], [-9.18, 5.42, 24.02], [0.14, 5.14, 6.6], [-4.99, 7.9, 6.6], [1.07, 3.65, 7.41], [-5.92, 6.4, 7.41], [-7.41, 7.63, 7.41], [2.56, 4.88, 7.41], [-5.33, 6.5, 9.2], [0.49, 3.74, 9.2], [-6.98, 8.37, 10.54], [-7.54, 5.62, 10.54], [-6.03, 6.85, 10.94], [1.2, 4.09, 10.94], [-5.19, 10.56, 11.75], [0.35, 2.29, 11.75], [-6.91, 6.73, 12.85], [2.07, 3.98, 12.85], [3.61, 4.94, 13.67], [1.23, 2.19, 13.67], [-5.11, 8.93, 14.06], [0.27, 0.66, 14.06], [1.96, 2.55, 15.4], [2.88, 5.3, 15.4], [0.27, 4.44, 16.75], [-5.11, 7.19, 16.75], [1.23, 2.91, 17.13], [-6.07, 5.66, 17.13], [-7.6, 6.63, 17.95], [2.77, 3.88, 17.95], [0.35, 2.82, 19.05], [-5.19, 5.57, 19.06], [-8.48, 6.52, 19.86], [-6.03, 9.28, 19.88], [2.14, 4.99, 20.27], [-6.95, 7.74, 20.25], [-5.31, 9.6, 21.63], [0.53, 1.43, 21.57], [-6.87, 5.94, 23.0], [2.4, 3.1, 23.41], [-5.84, 9.87, 23.43], [1.26, 1.56, 23.35], [-4.91, 8.21, 24.55], [0.29, 5.39, 24.03], [-4.7, 5.14, 6.6], [-0.15, 2.39, 6.6], [-3.76, 3.65, 7.41], [-1.08, 0.89, 7.41], [-2.57, 2.12, 7.41], [-2.28, 4.88, 7.41], [-0.5, 0.99, 9.2], [-4.35, 3.74, 9.2], [-2.14, 2.86, 10.54], [2.14, 5.62, 10.54], [-1.19, 1.34, 10.94], [-3.64, 4.09, 10.94], [-0.35, 5.05, 11.75], [0.35, 7.8, 11.75], [-2.07, 1.22, 12.85], [-2.77, 3.98, 12.85], [-1.23, 4.94, 13.67], [-3.61, 2.19, 13.67], [-0.27, 3.41, 14.06], [0.27, 6.17, 14.06], [-2.88, 2.55, 15.4], [-1.96, 5.3, 15.4], [-4.56, 4.44, 16.75], [-0.27, 1.68, 16.75], [-3.61, 2.91, 17.13], [3.61, 5.66, 17.13], [2.07, 6.63, 17.95], [-2.07, 3.88, 17.95], [-4.49, 2.8, 19.06], [4.49, 5.56, 19.06], [1.19, 6.52, 19.86], [-1.2, 3.76, 19.85], [-2.72, 4.99, 20.24], [-2.13, 2.23, 20.26], [-0.57, 4.2, 21.59], [0.52, 6.87, 21.58], [2.76, 5.87, 23.31], [-2.66, 3.11, 23.31], [-1.12, 4.27, 23.4], [1.12, 7.03, 23.38], [-0.18, 2.68, 23.94], [-4.72, 5.39, 24.38], [-2.34, 9.21, 39.52], [-5.32, 7.33, 39.27], [-4.67, 4.55, 38.45], [-4.33, 9.37, 37.34], [-3.68, 6.63, 36.8], [-6.61, 4.75, 36.41], [-1.05, 7.7, 34.43], [-3.99, 5.82, 34.11], [-6.56, 4.92, 33.48], [-3.02, 7.86, 32.31], [-5.59, 6.96, 31.68], [-5.31, 3.25, 31.36], [-2.98, 8.05, 29.29], [-5.93, 6.28, 28.91], [-5.24, 3.47, 28.37], [-4.93, 8.23, 27.02], [-4.27, 5.45, 26.51], [-2.31, 9.2, 26.27], [0.88, 7.37, 39.52], [-2.09, 5.49, 39.27], [-1.44, 2.71, 38.45], [-1.1, 7.53, 37.34], [-0.46, 4.79, 36.8], [-3.39, 2.92, 36.41], [2.18, 5.86, 34.43], [-0.77, 3.99, 34.11], [-3.33, 3.08, 33.48], [0.21, 6.02, 32.31], [-2.36, 5.12, 31.68], [-2.08, 1.41, 31.36], [0.26, 6.22, 29.38], [-2.64, 4.35, 28.98], [-2.01, 1.6, 28.48], [-1.67, 6.41, 27.27], [-1.07, 3.7, 26.56], [0.9, 7.27, 26.42], [4.11, 5.54, 39.52], [1.13, 3.66, 39.27], [-7.89, 6.38, 38.45], [2.12, 5.69, 37.34], [-6.91, 8.47, 36.8], [-0.16, 1.08, 36.41], [-4.27, 9.53, 34.43], [-7.22, 7.66, 34.11], [-0.11, 1.25, 33.48], [3.43, 4.19, 32.31], [0.86, 3.29, 31.68], [-8.53, 5.09, 31.36], [3.5, 4.33, 29.34], [0.58, 2.48, 28.98], [-8.47, 5.25, 28.38], [1.5, 4.55, 27.32], [-7.57, 7.32, 26.37], [3.99, 5.49, 26.45]], "largest_force_eV_per_A": 0.053}, "notes_on_the_results": {"warnings": ["NbSb₂ has few states at its Fermi level, which its faces, strain or doping can therefore move, and it's calculated without spin–orbit coupling."]}, "run_times": ["structure search with the learned potential PET-MAD and D3 (180 atoms): 320 s on 16 vCPUs (Intel Xeon).", "r²SCAN+rVV10 potentials and edges of a bulk crystal in our DFT code (14 atoms): 9 s on 16 vCPUs (Intel Xeon).", "HSE06 band edges of a bulk crystal in our DFT code (14 atoms): 10 s on 16 vCPUs (AMD EPYC).", "r²SCAN+rVV10 relaxation of a slab in our DFT code, 3 runs (54 to 180 atoms): 81 to 748 s each on 16 vCPUs (Intel Xeon).", "r²SCAN+rVV10 single point of a slab in our DFT code (180 atoms): 692 s on 60 vCPUs (Intel Xeon).", "r²SCAN+rVV10 single point of a slab in our DFT code, 2 runs (54 to 126 atoms): 132 to 558 s each on 16 vCPUs (Intel Xeon)."]}